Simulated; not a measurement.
{"series": "Thermal ALD on NiSi(111) with Si2H6", "what_changes": "the metal's precursor", "about": "These values are gathered from the members' own records, and the series may have further members that aren't given here. A pair of members is compared in the methods that have both. The methods disagree on it if two put it in opposite orders, each by more than any stated margin, and it's otherwise too close to tell if one is within that margin. Signs are counted likewise. A percentage is null where the mean size is within the margin. Agreement between methods doesn't show that they're right.", "quantities": [{"quantity": "the lowest temperature at which the film grows, limited or not, in K", "methods_and_checks": ["Our own mean-field simulations of thermal ALD on one face of the film, every 25 °C from 50 to 650 °C, with rate constants from plane-wave DFT: rev-vdW-DF2's structures and vibrations, and each functional's single points. Doses are 10 Pa of the precursor for 2 s and 100 Pa of each co-reactant for 10 s. optB88-vdW is close kin to rev-vdW-DF2, and RPBE has no dispersion, which can give a molecule a false barrier to landing. The model has only the film's own surface and buries free carbon only where a quantity says so, so it can miss the decomposition that ends a real window. It assumes that by-products never return, so that an uphill cycle can run, that a dose of Si or B limits itself, and that just one layer of a compound film can react in a cycle, and mixes freely. It also assumes that H and a co-reactant's own species don't crowd the precursor's, though in DFT's layers they do. Many windows rest on that, so a note gives rev-vdW-DF2's value with shared crowding where it differs. Each cycle has its own list of steps, whose choice can change a carbon-bearing precursor's growth hundreds of times, and decide whether there is any. A full layer can jam, since a step's products need their whole size in it, which can give a false lack of growth. Growth can be very sensitive to those sizes: making one residue 7% smaller cut one cycle's a hundredfold, and giving fragments that differ only in H their own sizes, in place of one, moved some onsets by over 200 K, in several functionals alike. Growth counts as the film's where it's near its composition, the precursor doesn't go on depositing with its residues, and no one foreign solid stays favoured, with over one atom a nm² of its foreign elements on the face, through all the doses (in unlimited growth, the precursor's) of the last cycle, or of most of the last ones where they swing. One usually is after some dose, so a real film may be impure. Growth doesn't count as self-limited where a longer dose of the precursor, or of a co-reactant with Al or Zn, was found to raise the deposit steeply, to several layers. All four functionals put every checked deposition from a halide, a carbonyl or RuO4 too far uphill, by about half of its enthalpy's mean size, so a lack of growth, or etching, may be false even where they agree. This model missed our pass mark against published processes (70% of each outcome right, and temperatures within 50 K, better than guessing their median and 75% in order). So did an earlier version, whose cases guided its changes. It ran at its own doses, on flat faces, and is fitted to no case, but wasn't built blind to any. Growth counted, self-limited or not, at any temperature that the paper tried, unless one foreign solid stayed favoured. The figures are rev-vdW-DF2's. Its new cases are too few for a pass. Of 6 processes that grew the metal, it grew it in 3, but all of those are just old cases with one more dose. In 6 that grew an oxide or a nitride, it grew no metal, but nothing else either. For 7 precursors, its temperatures of decomposition were a mean 219 K from the published ones (42% of the absolute temperature; +162 K with its sign), or 120 K (23%; +40 K) if their carbon can become graphite, against 85 K for guessing their median. Many of the published ones are only upper bounds, and one is disputed. On the old cases, which are no test of the changes, it grew the metal in 19 of the 24 that did (RPBE in 4, and rev-vdW-DF2 in 2 if every adsorbate crowds every other), and wrongly in 3 of the 11 that didn't. It was off by 78 K (16%; +58 K) in 18 lowest reported temperatures of growth, against 47 K for guessing, and by 267 K (50%; +255 K) in 8 of decomposition, or 126 K (24%; +37 K) with graphite, against 86 K. Temperatures outside 50 to 650 °C count as those ends, and without graphite 9 of the 15 precursors didn't decompose below 650 °C. Most of the processes that grew the metal burn the ligands of Ru, Rh or Ir, and none confirms the model's growth from a chloride, or of a silicide or an aluminide. The model also missed our pass mark on published processes for Co, Cu, Ni, Pt, W and four nitrides, with no silicide or aluminide among them. They were listed beforehand, but the model was then changed after runs on closely related cycles, and a few weren't calculated. In rev-vdW-DF2 it grew the metal in 13 of 15 that did (7 if every adsorbate crowds every other, and 4 in RPBE), though two of those were only a Cu precursor's own decomposition. The count stayed at 13 until more of nitrogen's steps were added, which made it 14, but that came after these results had been seen, so the gain is no test. It grew the metal in just 2 of 12 more that had been set aside as poorer tests. It grew a conducting nitride in 2 of 10 that did, and only from 450 °C. Of 28 that gave an oxide, another nitride or nothing, it wrongly grew the conductor in 11 (4 with that crowding), and nothing in 14. With O₂ or O₃ as the only co-reactant, all 12 processes of Co, Cu, Ni and W really gave oxides, but it gave the metal in 7. It was off by a mean 122 K (23% of the absolute temperature; +89 K with its sign) in 11 lowest reported temperatures of growth, most of all on the nitrides, against 79 K for guessing their median. In 11 temperatures of decomposition, many only bounds and none on Cu or Ni, it was off by 264 K (51%; +264 K), or 135 K (26%; +84 K) with graphite, against 66 K. Those figures count as 650 °C the 2 that didn't grow below that, and the 7 that didn't decompose (1 with graphite)."], "members": [{"member": "Ni(CH2CHCH2)2", "note": "None up to 923 K in rev-vdW-DF2, r²SCAN+rVV10, optB88-vdW and RPBE. The cycles already deposit from 498 K in rev-vdW-DF2 (solid C) and 623 K in RPBE (solid C), and only the favouring of that solid keeps this from counting. How much of it would form wasn't calculated. Any metal from the precursor by itself grows at this compound face's rates, though it would soon cover the face, so such growth may be false. The precursor's carbon has no sink in the model's main runs, so any that stays shuts the face, and limits the growth by assumption. A lack of deposition by the precursor alone, or a window's upper end, is therefore no sign that it's stable. In the other limit, if its carbon can also become graphite with no barrier, which may be too easy, the precursor alone first goes on depositing at 325 °C in rev-vdW-DF2. Only bare C atoms and chains become graphite, so any other fragments can jam the face, and delay that by over 100 K. Growth counts as self-limited at 350 to 375 °C in rev-vdW-DF2; 350 °C in r²SCAN+rVV10, but may not be saturated, since at up to 100 K less the deposit rises steeply with a longer dose. In rev-vdW-DF2 at 375 to 400 °C a dose converts or removes nearly all of the main solid in the one layer within reach, so with a deeper reach it might go on."}, {"member": "Ni(CH2CHCH2)Cp", "note": "None up to 923 K in rev-vdW-DF2, r²SCAN+rVV10, optB88-vdW and RPBE. The precursor's carbon has no sink in the model's main runs, so any that stays shuts the face, and limits the growth by assumption. A lack of deposition by the precursor alone, or a window's upper end, is therefore no sign that it's stable. In the other limit, if its carbon can also become graphite with no barrier, which may be too easy, the precursor alone still stops up to 650 °C in rev-vdW-DF2. Other residues, or fragments that don't reach bare C, can still shut the face, so that is no sign of stability either."}, {"member": "Ni(CO)4", "note": "None up to 923 K in rev-vdW-DF2, r²SCAN+rVV10, optB88-vdW and RPBE. Any metal from the precursor by itself grows at this compound face's rates, though it would soon cover the face, so such growth may be false. The precursor's carbon has no sink in the model's main runs, so any that stays shuts the face, and limits the growth by assumption. A lack of deposition by the precursor alone, or a window's upper end, is therefore no sign that it's stable. In the other limit, if its carbon can also become graphite with no barrier, which may be too easy, the precursor alone first goes on depositing at 250 °C in rev-vdW-DF2. Only bare C atoms and chains become graphite, so any other fragments can jam the face, and delay that by over 100 K. Growth counts as self-limited at 250 °C in rev-vdW-DF2, but may not be saturated, since at up to 100 K less the deposit rises steeply with a longer dose. In rev-vdW-DF2 at 275 to 400 °C a dose converts or removes nearly all of the main solid in the one layer within reach, so with a deeper reach it might go on."}, {"member": "Ni(EtCp)2", "note": "None up to 923 K in rev-vdW-DF2, r²SCAN+rVV10, optB88-vdW and RPBE. Any metal from the precursor by itself grows at this compound face's rates, though it would soon cover the face, so such growth may be false. The precursor's carbon has no sink in the model's main runs, so any that stays shuts the face, and limits the growth by assumption. A lack of deposition by the precursor alone, or a window's upper end, is therefore no sign that it's stable. In the other limit, if its carbon can also become graphite with no barrier, which may be too easy, the precursor alone first goes on depositing at 325 °C in rev-vdW-DF2. Only bare C atoms and chains become graphite, so any other fragments can jam the face, and delay that by over 100 K. Growth counts as self-limited at 200 to 275 °C in rev-vdW-DF2, but may not be saturated, since at up to 100 K less the deposit rises steeply with a longer dose."}, {"member": "Ni(Me-amd)2", "note": "None up to 923 K in rev-vdW-DF2, r²SCAN+rVV10, optB88-vdW and RPBE. The cycles already deposit from 698 K in rev-vdW-DF2 (solid C), and only the favouring of that solid keeps this from counting. How much of it would form wasn't calculated. Any metal from the precursor by itself grows at this compound face's rates, though it would soon cover the face, so such growth may be false. As the precursor lands, a ligand already lets go of much of its hold on the metal, so its binding includes that, and its first barriers aren't those of the whole molecule. Whether a search finds such a form is partly chance, and can make similar precursors' binding differ by over 2 eV. The precursor's carbon has no sink in the model's main runs, so any that stays shuts the face, and limits the growth by assumption. A lack of deposition by the precursor alone, or a window's upper end, is therefore no sign that it's stable. In the other limit, if its carbon can also become graphite with no barrier, which may be too easy, the precursor alone first goes on depositing at 150 °C in rev-vdW-DF2. Only bare C atoms and chains become graphite, so any other fragments can jam the face, and delay that by over 100 K. In rev-vdW-DF2 at 350 to 400 °C a dose converts or removes nearly all of the main solid in the one layer within reach, so with a deeper reach it might go on. Near or below the simulated amounts of N*, DFT's layers rebuild the face or react, so their saturation is unsure, and a real face may go on reacting."}, {"member": "Ni(PF3)4", "note": "None up to 923 K in rev-vdW-DF2, r²SCAN+rVV10, optB88-vdW and RPBE."}, {"member": "Ni(acac)2", "note": "None up to 923 K in rev-vdW-DF2, r²SCAN+rVV10, optB88-vdW and RPBE. Any metal from the precursor by itself grows at this compound face's rates, though it would soon cover the face, so such growth may be false. The precursor's carbon has no sink in the model's main runs, so any that stays shuts the face, and limits the growth by assumption. A lack of deposition by the precursor alone, or a window's upper end, is therefore no sign that it's stable. In the other limit, if its carbon can also become graphite with no barrier, which may be too easy, the precursor alone still stops up to 650 °C in rev-vdW-DF2. Other residues, or fragments that don't reach bare C, can still shut the face, so that is no sign of stability either. Near or below the simulated amounts of O*, DFT's layers rebuild the face or react, so their saturation is unsure, and a real face may go on reacting."}, {"member": "Ni(dmap)2", "note": "None up to 923 K in rev-vdW-DF2, r²SCAN+rVV10, optB88-vdW and RPBE. As the precursor lands, a ligand already lets go of much of its hold on the metal, so its binding includes that, and its first barriers aren't those of the whole molecule. Whether a search finds such a form is partly chance, and can make similar precursors' binding differ by over 2 eV. The precursor's carbon has no sink in the model's main runs, so any that stays shuts the face, and limits the growth by assumption. A lack of deposition by the precursor alone, or a window's upper end, is therefore no sign that it's stable. In the other limit, if its carbon can also become graphite with no barrier, which may be too easy, the precursor alone still stops up to 650 °C in rev-vdW-DF2. Other residues, or fragments that don't reach bare C, can still shut the face, so that is no sign of stability either. Near or below the simulated amounts of O*, DFT's layers rebuild the face or react, so their saturation is unsure, and a real face may go on reacting."}, {"member": "Ni(iPr-amd)2", "note": "None up to 923 K in rev-vdW-DF2, r²SCAN+rVV10, optB88-vdW and RPBE. Any metal from the precursor by itself grows at this compound face's rates, though it would soon cover the face, so such growth may be false. At 550 to 600 °C in optB88-vdW the deposit rises in step with the precursor's dose, though the precursor alone deposits almost nothing. That run has only the shared steps, and may crowd the precursor's own O, N or Si differently, so either result may be false. As the precursor lands, a ligand already lets go of much of its hold on the metal, so its binding includes that, and its first barriers aren't those of the whole molecule. Whether a search finds such a form is partly chance, and can make similar precursors' binding differ by over 2 eV. The precursor's carbon has no sink in the model's main runs, so any that stays shuts the face, and limits the growth by assumption. A lack of deposition by the precursor alone, or a window's upper end, is therefore no sign that it's stable. In the other limit, if its carbon can also become graphite with no barrier, which may be too easy, the precursor alone first goes on depositing at 375 °C in rev-vdW-DF2. Only bare C atoms and chains become graphite, so any other fragments can jam the face, and delay that by over 100 K. Growth counts as self-limited at 525 °C in optB88-vdW, though it's unlimited at a lower temperature. Only thresholds tell the two apart, so it may still rise in step with the dose."}, {"member": "Ni(iPr-dad)2", "note": "None up to 923 K in rev-vdW-DF2, r²SCAN+rVV10, optB88-vdW and RPBE. Any metal from the precursor by itself grows at this compound face's rates, though it would soon cover the face, so such growth may be false. The precursor's carbon has no sink in the model's main runs, so any that stays shuts the face, and limits the growth by assumption. A lack of deposition by the precursor alone, or a window's upper end, is therefore no sign that it's stable. In the other limit, if its carbon can also become graphite with no barrier, which may be too easy, the precursor alone first goes on depositing at 375 °C in rev-vdW-DF2. Only bare C atoms and chains become graphite, so any other fragments can jam the face, and delay that by over 100 K. Growth counts as self-limited at 625 to 650 °C in rev-vdW-DF2, though it's unlimited at a lower temperature. Only thresholds tell the two apart, so it may still rise in step with the dose."}, {"member": "Ni(tmeda)Cl2", "note": "With shared crowding, none. At 125 °C in rev-vdW-DF2; 525 to 550 and 650 °C in RPBE the deposit's ratio of Si to Ni is over an eighth off 1, so some or all of it is another silicide or the metal, though it counts as NiSi. Any metal from the precursor by itself grows at this compound face's rates, though it would soon cover the face, so such growth may be false. The precursor's carbon has no sink in the model's main runs, so any that stays shuts the face, and limits the growth by assumption. A lack of deposition by the precursor alone, or a window's upper end, is therefore no sign that it's stable. In the other limit, if its carbon can also become graphite with no barrier, which may be too easy, the precursor alone first goes on depositing at 650 °C in rev-vdW-DF2. Only bare C atoms and chains become graphite, so any other fragments can jam the face, and delay that by over 100 K. Each functional takes free Ni(tmeda)Cl2 at its own lowest spin, with 0 unpaired electrons in rev-vdW-DF2, but 2 in r²SCAN+rVV10 and 2 in RPBE. On the face they all began from rev-vdW-DF2's spin, so one that favours another may bind it too weakly, by up to several tenths of an eV. In rev-vdW-DF2 at 175 to 400 °C a dose converts or removes nearly all of the main solid in the one layer within reach, so with a deeper reach it might go on.", "rev-vdW-DF2": 398.0, "r²SCAN+rVV10": 423.0, "optB88-vdW": 448.0, "RPBE": 798.0}, {"member": "NiCl2", "note": "None up to 923 K in optB88-vdW. With shared crowding, none. At 175 °C rev-vdW-DF2 favours solid NiCl2 after NiCl2, by 0.10 eV an atom. The model keeps such atoms on top, for another dose to remove, so a real film may be less pure, or that solid. At 175 °C in rev-vdW-DF2; 575 °C in RPBE the deposit's ratio of Si to Ni is over an eighth off 1, so some or all of it is another silicide or the metal, though it counts as NiSi. For this halide the functionals may err downhill. rev-vdW-DF2's enthalpy of NiCl2(g) → Ni(s) + Cl2(g) at 25 °C is 0.29 eV, 63% under CCSD(T)'s 0.78 (which uses the metal's measured sublimation), and optB88-vdW's is near it. So their growth, above all by the precursor alone, may be false or begin too cold. Any metal from the precursor by itself grows at this compound face's rates, though it would soon cover the face, so such growth may be false. In rev-vdW-DF2 NiCl2's dose is over 10,000 times its vapour pressure at 50 to 275 °C, so it would probably just condense there. The model doesn't let it, so any growth there may be false. Whether the film grows up to 400 °C in rev-vdW-DF2 is reversed if a metal atom can join or leave the film with one halogen, as at a kink. In rev-vdW-DF2 at 175 to 400 °C a dose converts or removes nearly all of the main solid in the one layer within reach, so with a deeper reach it might go on.", "rev-vdW-DF2": 448.0, "r²SCAN+rVV10": 473.0, "RPBE": 848.0}, {"member": "NiCp(NO)", "note": "None up to 923 K in rev-vdW-DF2, r²SCAN+rVV10, optB88-vdW and RPBE. With shared crowding, 873 K. The precursor's carbon has no sink in the model's main runs, so any that stays shuts the face, and limits the growth by assumption. A lack of deposition by the precursor alone, or a window's upper end, is therefore no sign that it's stable. In the other limit, if its carbon can also become graphite with no barrier, which may be too easy, the precursor alone still stops up to 650 °C in rev-vdW-DF2. Other residues, or fragments that don't reach bare C, can still shut the face, so that is no sign of stability either. Near or below the simulated amounts of N* and O*, DFT's layers rebuild the face or react, so their saturation is unsure, and a real face may go on reacting."}, {"member": "NiCp2", "note": "None up to 923 K in rev-vdW-DF2, r²SCAN+rVV10, optB88-vdW and RPBE. The precursor's carbon has no sink in the model's main runs, so any that stays shuts the face, and limits the growth by assumption. A lack of deposition by the precursor alone, or a window's upper end, is therefore no sign that it's stable. In the other limit, if its carbon can also become graphite with no barrier, which may be too easy, the precursor alone first goes on depositing at 525 °C in rev-vdW-DF2. Only bare C atoms and chains become graphite, so any other fragments can jam the face, and delay that by over 100 K."}], "agreement": {"all methods but RPBE": {"on_each_member's_sign": {"agree": 2, "disagree": 0}, "on_each_pair's_order": {"agree": 1, "disagree": 0}}, "all methods": {"on_each_member's_sign": {"agree": 2, "disagree": 0}, "on_each_pair's_order": {"agree": 1, "disagree": 0}}, "r²SCAN+rVV10 against rev-vdW-DF2": {"on_each_member's_sign": {"agree": 2, "disagree": 0}, "on_each_pair's_order": {"agree": 1, "disagree": 0}, "mean_absolute_difference_as_percent_of_the_mean_size": 5.9, "mean_absolute_difference_in_changes_between_members_as_percent_of_their_mean_size": 0.0}, "RPBE against rev-vdW-DF2": {"on_each_member's_sign": {"agree": 2, "disagree": 0}, "on_each_pair's_order": {"agree": 1, "disagree": 0}, "mean_difference": 400.0, "mean_absolute_difference_as_percent_of_the_mean_size": 94.6, "mean_absolute_difference_in_changes_between_members_as_percent_of_their_mean_size": 0.0}}}, {"quantity": "the lowest temperature at which the precursor by itself goes on depositing its metal, or a carbide, nitride, oxide or phosphide of it, in K", "methods_and_checks": ["Our own mean-field simulations of thermal ALD on one face of the film, every 25 °C from 50 to 650 °C, with rate constants from plane-wave DFT: rev-vdW-DF2's structures and vibrations, and each functional's single points. Doses are 10 Pa of the precursor for 2 s and 100 Pa of each co-reactant for 10 s. optB88-vdW is close kin to rev-vdW-DF2, and RPBE has no dispersion, which can give a molecule a false barrier to landing. The model has only the film's own surface and buries free carbon only where a quantity says so, so it can miss the decomposition that ends a real window. It assumes that by-products never return, so that an uphill cycle can run, that a dose of Si or B limits itself, and that just one layer of a compound film can react in a cycle, and mixes freely. It also assumes that H and a co-reactant's own species don't crowd the precursor's, though in DFT's layers they do. Many windows rest on that, so a note gives rev-vdW-DF2's value with shared crowding where it differs. Each cycle has its own list of steps, whose choice can change a carbon-bearing precursor's growth hundreds of times, and decide whether there is any. A full layer can jam, since a step's products need their whole size in it, which can give a false lack of growth. Growth can be very sensitive to those sizes: making one residue 7% smaller cut one cycle's a hundredfold, and giving fragments that differ only in H their own sizes, in place of one, moved some onsets by over 200 K, in several functionals alike. Growth counts as the film's where it's near its composition, the precursor doesn't go on depositing with its residues, and no one foreign solid stays favoured, with over one atom a nm² of its foreign elements on the face, through all the doses (in unlimited growth, the precursor's) of the last cycle, or of most of the last ones where they swing. One usually is after some dose, so a real film may be impure. Growth doesn't count as self-limited where a longer dose of the precursor, or of a co-reactant with Al or Zn, was found to raise the deposit steeply, to several layers. All four functionals put every checked deposition from a halide, a carbonyl or RuO4 too far uphill, by about half of its enthalpy's mean size, so a lack of growth, or etching, may be false even where they agree. This model missed our pass mark against published processes (70% of each outcome right, and temperatures within 50 K, better than guessing their median and 75% in order). So did an earlier version, whose cases guided its changes. It ran at its own doses, on flat faces, and is fitted to no case, but wasn't built blind to any. Growth counted, self-limited or not, at any temperature that the paper tried, unless one foreign solid stayed favoured. The figures are rev-vdW-DF2's. Its new cases are too few for a pass. Of 6 processes that grew the metal, it grew it in 3, but all of those are just old cases with one more dose. In 6 that grew an oxide or a nitride, it grew no metal, but nothing else either. For 7 precursors, its temperatures of decomposition were a mean 219 K from the published ones (42% of the absolute temperature; +162 K with its sign), or 120 K (23%; +40 K) if their carbon can become graphite, against 85 K for guessing their median. Many of the published ones are only upper bounds, and one is disputed. On the old cases, which are no test of the changes, it grew the metal in 19 of the 24 that did (RPBE in 4, and rev-vdW-DF2 in 2 if every adsorbate crowds every other), and wrongly in 3 of the 11 that didn't. It was off by 78 K (16%; +58 K) in 18 lowest reported temperatures of growth, against 47 K for guessing, and by 267 K (50%; +255 K) in 8 of decomposition, or 126 K (24%; +37 K) with graphite, against 86 K. Temperatures outside 50 to 650 °C count as those ends, and without graphite 9 of the 15 precursors didn't decompose below 650 °C. Most of the processes that grew the metal burn the ligands of Ru, Rh or Ir, and none confirms the model's growth from a chloride, or of a silicide or an aluminide. The model also missed our pass mark on published processes for Co, Cu, Ni, Pt, W and four nitrides, with no silicide or aluminide among them. They were listed beforehand, but the model was then changed after runs on closely related cycles, and a few weren't calculated. In rev-vdW-DF2 it grew the metal in 13 of 15 that did (7 if every adsorbate crowds every other, and 4 in RPBE), though two of those were only a Cu precursor's own decomposition. The count stayed at 13 until more of nitrogen's steps were added, which made it 14, but that came after these results had been seen, so the gain is no test. It grew the metal in just 2 of 12 more that had been set aside as poorer tests. It grew a conducting nitride in 2 of 10 that did, and only from 450 °C. Of 28 that gave an oxide, another nitride or nothing, it wrongly grew the conductor in 11 (4 with that crowding), and nothing in 14. With O₂ or O₃ as the only co-reactant, all 12 processes of Co, Cu, Ni and W really gave oxides, but it gave the metal in 7. It was off by a mean 122 K (23% of the absolute temperature; +89 K with its sign) in 11 lowest reported temperatures of growth, most of all on the nitrides, against 79 K for guessing their median. In 11 temperatures of decomposition, many only bounds and none on Cu or Ni, it was off by 264 K (51%; +264 K), or 135 K (26%; +84 K) with graphite, against 66 K. Those figures count as 650 °C the 2 that didn't grow below that, and the 7 that didn't decompose (1 with graphite)."], "members": [{"member": "Ni(CH2CHCH2)2", "note": "With shared crowding, 673 K. Any metal from the precursor by itself grows at this compound face's rates, though it would soon cover the face, so such growth may be false. The precursor's carbon has no sink in the model's main runs, so any that stays shuts the face, and limits the growth by assumption. A lack of deposition by the precursor alone, or a window's upper end, is therefore no sign that it's stable. In the other limit, if its carbon can also become graphite with no barrier, which may be too easy, the precursor alone first goes on depositing at 325 °C in rev-vdW-DF2. Only bare C atoms and chains become graphite, so any other fragments can jam the face, and delay that by over 100 K.", "rev-vdW-DF2": 573.0, "RPBE": 648.0}, {"member": "Ni(CH2CHCH2)Cp", "note": "No temperature can be given in rev-vdW-DF2, r²SCAN+rVV10, optB88-vdW and RPBE. The precursor's carbon has no sink in the model's main runs, so any that stays shuts the face, and limits the growth by assumption. A lack of deposition by the precursor alone, or a window's upper end, is therefore no sign that it's stable. In the other limit, if its carbon can also become graphite with no barrier, which may be too easy, the precursor alone still stops up to 650 °C in rev-vdW-DF2. Other residues, or fragments that don't reach bare C, can still shut the face, so that is no sign of stability either."}, {"member": "Ni(CO)4", "note": "No temperature can be given in RPBE. Any metal from the precursor by itself grows at this compound face's rates, though it would soon cover the face, so such growth may be false. The precursor's carbon has no sink in the model's main runs, so any that stays shuts the face, and limits the growth by assumption. A lack of deposition by the precursor alone, or a window's upper end, is therefore no sign that it's stable. In the other limit, if its carbon can also become graphite with no barrier, which may be too easy, the precursor alone first goes on depositing at 250 °C in rev-vdW-DF2. Only bare C atoms and chains become graphite, so any other fragments can jam the face, and delay that by over 100 K.", "rev-vdW-DF2": 523.0, "r²SCAN+rVV10": 548.0, "optB88-vdW": 548.0}, {"member": "Ni(EtCp)2", "note": "No temperature can be given in RPBE. With shared crowding, none. Any metal from the precursor by itself grows at this compound face's rates, though it would soon cover the face, so such growth may be false. The precursor's carbon has no sink in the model's main runs, so any that stays shuts the face, and limits the growth by assumption. A lack of deposition by the precursor alone, or a window's upper end, is therefore no sign that it's stable. In the other limit, if its carbon can also become graphite with no barrier, which may be too easy, the precursor alone first goes on depositing at 325 °C in rev-vdW-DF2. Only bare C atoms and chains become graphite, so any other fragments can jam the face, and delay that by over 100 K.", "r²SCAN+rVV10": 698.0, "optB88-vdW": 573.0}, {"member": "Ni(Me-amd)2", "note": "With shared crowding, 448 K. Any metal from the precursor by itself grows at this compound face's rates, though it would soon cover the face, so such growth may be false. As the precursor lands, a ligand already lets go of much of its hold on the metal, so its binding includes that, and its first barriers aren't those of the whole molecule. Whether a search finds such a form is partly chance, and can make similar precursors' binding differ by over 2 eV. The precursor's carbon has no sink in the model's main runs, so any that stays shuts the face, and limits the growth by assumption. A lack of deposition by the precursor alone, or a window's upper end, is therefore no sign that it's stable. In the other limit, if its carbon can also become graphite with no barrier, which may be too easy, the precursor alone first goes on depositing at 150 °C in rev-vdW-DF2. Only bare C atoms and chains become graphite, so any other fragments can jam the face, and delay that by over 100 K. Near or below the simulated amounts of N*, DFT's layers rebuild the face or react, so their saturation is unsure, and a real face may go on reacting.", "rev-vdW-DF2": 423.0, "r²SCAN+rVV10": 423.0, "optB88-vdW": 448.0, "RPBE": 523.0}, {"member": "Ni(PF3)4", "note": "None up to 923 K in rev-vdW-DF2, r²SCAN+rVV10, optB88-vdW and RPBE."}, {"member": "Ni(acac)2", "note": "No temperature can be given in rev-vdW-DF2, r²SCAN+rVV10 and RPBE. With shared crowding, 823 K. Any metal from the precursor by itself grows at this compound face's rates, though it would soon cover the face, so such growth may be false. The precursor's carbon has no sink in the model's main runs, so any that stays shuts the face, and limits the growth by assumption. A lack of deposition by the precursor alone, or a window's upper end, is therefore no sign that it's stable. In the other limit, if its carbon can also become graphite with no barrier, which may be too easy, the precursor alone still stops up to 650 °C in rev-vdW-DF2. Other residues, or fragments that don't reach bare C, can still shut the face, so that is no sign of stability either. Near or below the simulated amounts of O*, DFT's layers rebuild the face or react, so their saturation is unsure, and a real face may go on reacting.", "optB88-vdW": 923.0}, {"member": "Ni(dmap)2", "note": "No temperature can be given in rev-vdW-DF2, r²SCAN+rVV10, optB88-vdW and RPBE. As the precursor lands, a ligand already lets go of much of its hold on the metal, so its binding includes that, and its first barriers aren't those of the whole molecule. Whether a search finds such a form is partly chance, and can make similar precursors' binding differ by over 2 eV. The precursor's carbon has no sink in the model's main runs, so any that stays shuts the face, and limits the growth by assumption. A lack of deposition by the precursor alone, or a window's upper end, is therefore no sign that it's stable. In the other limit, if its carbon can also become graphite with no barrier, which may be too easy, the precursor alone still stops up to 650 °C in rev-vdW-DF2. Other residues, or fragments that don't reach bare C, can still shut the face, so that is no sign of stability either. Near or below the simulated amounts of O*, DFT's layers rebuild the face or react, so their saturation is unsure, and a real face may go on reacting."}, {"member": "Ni(iPr-amd)2", "note": "No temperature can be given in rev-vdW-DF2, r²SCAN+rVV10 and RPBE. With shared crowding, 648 K. Any metal from the precursor by itself grows at this compound face's rates, though it would soon cover the face, so such growth may be false. At 550 to 600 °C in optB88-vdW the deposit rises in step with the precursor's dose, though the precursor alone deposits almost nothing. That run has only the shared steps, and may crowd the precursor's own O, N or Si differently, so either result may be false. As the precursor lands, a ligand already lets go of much of its hold on the metal, so its binding includes that, and its first barriers aren't those of the whole molecule. Whether a search finds such a form is partly chance, and can make similar precursors' binding differ by over 2 eV. The precursor's carbon has no sink in the model's main runs, so any that stays shuts the face, and limits the growth by assumption. A lack of deposition by the precursor alone, or a window's upper end, is therefore no sign that it's stable. In the other limit, if its carbon can also become graphite with no barrier, which may be too easy, the precursor alone first goes on depositing at 375 °C in rev-vdW-DF2. Only bare C atoms and chains become graphite, so any other fragments can jam the face, and delay that by over 100 K.", "optB88-vdW": 748.0}, {"member": "Ni(iPr-dad)2", "note": "No temperature can be given in r²SCAN+rVV10 and RPBE. With shared crowding, 673 K. Any metal from the precursor by itself grows at this compound face's rates, though it would soon cover the face, so such growth may be false. The precursor's carbon has no sink in the model's main runs, so any that stays shuts the face, and limits the growth by assumption. A lack of deposition by the precursor alone, or a window's upper end, is therefore no sign that it's stable. In the other limit, if its carbon can also become graphite with no barrier, which may be too easy, the precursor alone first goes on depositing at 375 °C in rev-vdW-DF2. Only bare C atoms and chains become graphite, so any other fragments can jam the face, and delay that by over 100 K.", "rev-vdW-DF2": 873.0, "optB88-vdW": 873.0}, {"member": "Ni(tmeda)Cl2", "note": "No temperature can be given in r²SCAN+rVV10 and RPBE. With shared crowding, 898 K. Any metal from the precursor by itself grows at this compound face's rates, though it would soon cover the face, so such growth may be false. The precursor's carbon has no sink in the model's main runs, so any that stays shuts the face, and limits the growth by assumption. A lack of deposition by the precursor alone, or a window's upper end, is therefore no sign that it's stable. In the other limit, if its carbon can also become graphite with no barrier, which may be too easy, the precursor alone first goes on depositing at 650 °C in rev-vdW-DF2. Only bare C atoms and chains become graphite, so any other fragments can jam the face, and delay that by over 100 K. Each functional takes free Ni(tmeda)Cl2 at its own lowest spin, with 0 unpaired electrons in rev-vdW-DF2, but 2 in r²SCAN+rVV10 and 2 in RPBE. On the face they all began from rev-vdW-DF2's spin, so one that favours another may bind it too weakly, by up to several tenths of an eV.", "rev-vdW-DF2": 923.0, "optB88-vdW": 873.0}, {"member": "NiCl2", "note": "For this halide the functionals may err downhill. rev-vdW-DF2's enthalpy of NiCl2(g) → Ni(s) + Cl2(g) at 25 °C is 0.29 eV, 63% under CCSD(T)'s 0.78 (which uses the metal's measured sublimation), and optB88-vdW's is near it. So their growth, above all by the precursor alone, may be false or begin too cold. Any metal from the precursor by itself grows at this compound face's rates, though it would soon cover the face, so such growth may be false. In rev-vdW-DF2 NiCl2's dose is over 10,000 times its vapour pressure at 50 to 275 °C, so it would probably just condense there. The model doesn't let it, so any growth there may be false.", "rev-vdW-DF2": 473.0, "r²SCAN+rVV10": 923.0, "optB88-vdW": 498.0, "RPBE": 923.0}, {"member": "NiCp(NO)", "note": "No temperature can be given in rev-vdW-DF2, r²SCAN+rVV10, optB88-vdW and RPBE. With shared crowding, 823 K. The precursor's carbon has no sink in the model's main runs, so any that stays shuts the face, and limits the growth by assumption. A lack of deposition by the precursor alone, or a window's upper end, is therefore no sign that it's stable. In the other limit, if its carbon can also become graphite with no barrier, which may be too easy, the precursor alone still stops up to 650 °C in rev-vdW-DF2. Other residues, or fragments that don't reach bare C, can still shut the face, so that is no sign of stability either. Near or below the simulated amounts of N* and O*, DFT's layers rebuild the face or react, so their saturation is unsure, and a real face may go on reacting."}, {"member": "NiCp2", "note": "No temperature can be given in rev-vdW-DF2, r²SCAN+rVV10, optB88-vdW and RPBE. With shared crowding, 898 K. The precursor's carbon has no sink in the model's main runs, so any that stays shuts the face, and limits the growth by assumption. A lack of deposition by the precursor alone, or a window's upper end, is therefore no sign that it's stable. In the other limit, if its carbon can also become graphite with no barrier, which may be too easy, the precursor alone first goes on depositing at 525 °C in rev-vdW-DF2. Only bare C atoms and chains become graphite, so any other fragments can jam the face, and delay that by over 100 K."}]}, {"quantity": "the lowest temperature at which one dose of the precursor by itself leaves a C atom a nm² in broken ligands, in K", "methods_and_checks": ["Our own mean-field simulations of thermal ALD on one face of the film, every 25 °C from 50 to 650 °C, with rate constants from plane-wave DFT: rev-vdW-DF2's structures and vibrations, and each functional's single points. Doses are 10 Pa of the precursor for 2 s and 100 Pa of each co-reactant for 10 s. optB88-vdW is close kin to rev-vdW-DF2, and RPBE has no dispersion, which can give a molecule a false barrier to landing. The model has only the film's own surface and buries free carbon only where a quantity says so, so it can miss the decomposition that ends a real window. It assumes that by-products never return, so that an uphill cycle can run, that a dose of Si or B limits itself, and that just one layer of a compound film can react in a cycle, and mixes freely. It also assumes that H and a co-reactant's own species don't crowd the precursor's, though in DFT's layers they do. Many windows rest on that, so a note gives rev-vdW-DF2's value with shared crowding where it differs. Each cycle has its own list of steps, whose choice can change a carbon-bearing precursor's growth hundreds of times, and decide whether there is any. A full layer can jam, since a step's products need their whole size in it, which can give a false lack of growth. Growth can be very sensitive to those sizes: making one residue 7% smaller cut one cycle's a hundredfold, and giving fragments that differ only in H their own sizes, in place of one, moved some onsets by over 200 K, in several functionals alike. Growth counts as the film's where it's near its composition, the precursor doesn't go on depositing with its residues, and no one foreign solid stays favoured, with over one atom a nm² of its foreign elements on the face, through all the doses (in unlimited growth, the precursor's) of the last cycle, or of most of the last ones where they swing. One usually is after some dose, so a real film may be impure. Growth doesn't count as self-limited where a longer dose of the precursor, or of a co-reactant with Al or Zn, was found to raise the deposit steeply, to several layers. All four functionals put every checked deposition from a halide, a carbonyl or RuO4 too far uphill, by about half of its enthalpy's mean size, so a lack of growth, or etching, may be false even where they agree. This model missed our pass mark against published processes (70% of each outcome right, and temperatures within 50 K, better than guessing their median and 75% in order). So did an earlier version, whose cases guided its changes. It ran at its own doses, on flat faces, and is fitted to no case, but wasn't built blind to any. Growth counted, self-limited or not, at any temperature that the paper tried, unless one foreign solid stayed favoured. The figures are rev-vdW-DF2's. Its new cases are too few for a pass. Of 6 processes that grew the metal, it grew it in 3, but all of those are just old cases with one more dose. In 6 that grew an oxide or a nitride, it grew no metal, but nothing else either. For 7 precursors, its temperatures of decomposition were a mean 219 K from the published ones (42% of the absolute temperature; +162 K with its sign), or 120 K (23%; +40 K) if their carbon can become graphite, against 85 K for guessing their median. Many of the published ones are only upper bounds, and one is disputed. On the old cases, which are no test of the changes, it grew the metal in 19 of the 24 that did (RPBE in 4, and rev-vdW-DF2 in 2 if every adsorbate crowds every other), and wrongly in 3 of the 11 that didn't. It was off by 78 K (16%; +58 K) in 18 lowest reported temperatures of growth, against 47 K for guessing, and by 267 K (50%; +255 K) in 8 of decomposition, or 126 K (24%; +37 K) with graphite, against 86 K. Temperatures outside 50 to 650 °C count as those ends, and without graphite 9 of the 15 precursors didn't decompose below 650 °C. Most of the processes that grew the metal burn the ligands of Ru, Rh or Ir, and none confirms the model's growth from a chloride, or of a silicide or an aluminide. The model also missed our pass mark on published processes for Co, Cu, Ni, Pt, W and four nitrides, with no silicide or aluminide among them. They were listed beforehand, but the model was then changed after runs on closely related cycles, and a few weren't calculated. In rev-vdW-DF2 it grew the metal in 13 of 15 that did (7 if every adsorbate crowds every other, and 4 in RPBE), though two of those were only a Cu precursor's own decomposition. The count stayed at 13 until more of nitrogen's steps were added, which made it 14, but that came after these results had been seen, so the gain is no test. It grew the metal in just 2 of 12 more that had been set aside as poorer tests. It grew a conducting nitride in 2 of 10 that did, and only from 450 °C. Of 28 that gave an oxide, another nitride or nothing, it wrongly grew the conductor in 11 (4 with that crowding), and nothing in 14. With O₂ or O₃ as the only co-reactant, all 12 processes of Co, Cu, Ni and W really gave oxides, but it gave the metal in 7. It was off by a mean 122 K (23% of the absolute temperature; +89 K with its sign) in 11 lowest reported temperatures of growth, most of all on the nitrides, against 79 K for guessing their median. In 11 temperatures of decomposition, many only bounds and none on Cu or Ni, it was off by 264 K (51%; +264 K), or 135 K (26%; +84 K) with graphite, against 66 K. Those figures count as 650 °C the 2 that didn't grow below that, and the 7 that didn't decompose (1 with graphite)."], "members": [{"member": "Ni(CH2CHCH2)2", "note": "Perhaps lower in rev-vdW-DF2, r²SCAN+rVV10, optB88-vdW and RPBE. With shared crowding, 548 K. Any metal from the precursor by itself grows at this compound face's rates, though it would soon cover the face, so such growth may be false. The precursor's carbon has no sink in the model's main runs, so any that stays shuts the face, and limits the growth by assumption. A lack of deposition by the precursor alone, or a window's upper end, is therefore no sign that it's stable. In the other limit, if its carbon can also become graphite with no barrier, which may be too easy, the precursor alone first goes on depositing at 325 °C in rev-vdW-DF2. Only bare C atoms and chains become graphite, so any other fragments can jam the face, and delay that by over 100 K.", "rev-vdW-DF2": 323.0, "r²SCAN+rVV10": 323.0, "optB88-vdW": 323.0, "RPBE": 323.0}, {"member": "Ni(CH2CHCH2)Cp", "note": "Perhaps lower in rev-vdW-DF2, r²SCAN+rVV10 and optB88-vdW. With shared crowding, 473 K. The precursor's carbon has no sink in the model's main runs, so any that stays shuts the face, and limits the growth by assumption. A lack of deposition by the precursor alone, or a window's upper end, is therefore no sign that it's stable. In the other limit, if its carbon can also become graphite with no barrier, which may be too easy, the precursor alone still stops up to 650 °C in rev-vdW-DF2. Other residues, or fragments that don't reach bare C, can still shut the face, so that is no sign of stability either.", "rev-vdW-DF2": 323.0, "r²SCAN+rVV10": 323.0, "optB88-vdW": 323.0, "RPBE": 448.0}, {"member": "Ni(CO)4", "note": "None up to 923 K in rev-vdW-DF2, r²SCAN+rVV10, optB88-vdW and RPBE. Any metal from the precursor by itself grows at this compound face's rates, though it would soon cover the face, so such growth may be false. The precursor's carbon has no sink in the model's main runs, so any that stays shuts the face, and limits the growth by assumption. A lack of deposition by the precursor alone, or a window's upper end, is therefore no sign that it's stable. In the other limit, if its carbon can also become graphite with no barrier, which may be too easy, the precursor alone first goes on depositing at 250 °C in rev-vdW-DF2. Only bare C atoms and chains become graphite, so any other fragments can jam the face, and delay that by over 100 K."}, {"member": "Ni(EtCp)2", "note": "None up to 923 K in RPBE. Perhaps lower in rev-vdW-DF2, r²SCAN+rVV10 and optB88-vdW. Any metal from the precursor by itself grows at this compound face's rates, though it would soon cover the face, so such growth may be false. The precursor's carbon has no sink in the model's main runs, so any that stays shuts the face, and limits the growth by assumption. A lack of deposition by the precursor alone, or a window's upper end, is therefore no sign that it's stable. In the other limit, if its carbon can also become graphite with no barrier, which may be too easy, the precursor alone first goes on depositing at 325 °C in rev-vdW-DF2. Only bare C atoms and chains become graphite, so any other fragments can jam the face, and delay that by over 100 K.", "rev-vdW-DF2": 323.0, "r²SCAN+rVV10": 323.0, "optB88-vdW": 323.0}, {"member": "Ni(Me-amd)2", "note": "Perhaps lower in rev-vdW-DF2, r²SCAN+rVV10, optB88-vdW and RPBE. Any metal from the precursor by itself grows at this compound face's rates, though it would soon cover the face, so such growth may be false. As the precursor lands, a ligand already lets go of much of its hold on the metal, so its binding includes that, and its first barriers aren't those of the whole molecule. Whether a search finds such a form is partly chance, and can make similar precursors' binding differ by over 2 eV. The precursor's carbon has no sink in the model's main runs, so any that stays shuts the face, and limits the growth by assumption. A lack of deposition by the precursor alone, or a window's upper end, is therefore no sign that it's stable. In the other limit, if its carbon can also become graphite with no barrier, which may be too easy, the precursor alone first goes on depositing at 150 °C in rev-vdW-DF2. Only bare C atoms and chains become graphite, so any other fragments can jam the face, and delay that by over 100 K. Near or below the simulated amounts of N*, DFT's layers rebuild the face or react, so their saturation is unsure, and a real face may go on reacting.", "rev-vdW-DF2": 323.0, "r²SCAN+rVV10": 323.0, "optB88-vdW": 323.0, "RPBE": 323.0}, {"member": "Ni(acac)2", "note": "None up to 923 K in RPBE. Perhaps lower in rev-vdW-DF2, r²SCAN+rVV10 and optB88-vdW. Any metal from the precursor by itself grows at this compound face's rates, though it would soon cover the face, so such growth may be false. The precursor's carbon has no sink in the model's main runs, so any that stays shuts the face, and limits the growth by assumption. A lack of deposition by the precursor alone, or a window's upper end, is therefore no sign that it's stable. In the other limit, if its carbon can also become graphite with no barrier, which may be too easy, the precursor alone still stops up to 650 °C in rev-vdW-DF2. Other residues, or fragments that don't reach bare C, can still shut the face, so that is no sign of stability either. Near or below the simulated amounts of O*, DFT's layers rebuild the face or react, so their saturation is unsure, and a real face may go on reacting.", "rev-vdW-DF2": 323.0, "r²SCAN+rVV10": 323.0, "optB88-vdW": 323.0}, {"member": "Ni(dmap)2", "note": "Perhaps lower in rev-vdW-DF2, r²SCAN+rVV10 and optB88-vdW. With shared crowding, 448 K. As the precursor lands, a ligand already lets go of much of its hold on the metal, so its binding includes that, and its first barriers aren't those of the whole molecule. Whether a search finds such a form is partly chance, and can make similar precursors' binding differ by over 2 eV. The precursor's carbon has no sink in the model's main runs, so any that stays shuts the face, and limits the growth by assumption. A lack of deposition by the precursor alone, or a window's upper end, is therefore no sign that it's stable. In the other limit, if its carbon can also become graphite with no barrier, which may be too easy, the precursor alone still stops up to 650 °C in rev-vdW-DF2. Other residues, or fragments that don't reach bare C, can still shut the face, so that is no sign of stability either. Near or below the simulated amounts of O*, DFT's layers rebuild the face or react, so their saturation is unsure, and a real face may go on reacting.", "rev-vdW-DF2": 323.0, "r²SCAN+rVV10": 323.0, "optB88-vdW": 323.0}, {"member": "Ni(iPr-amd)2", "note": "None up to 923 K in RPBE. Perhaps lower in rev-vdW-DF2, r²SCAN+rVV10 and optB88-vdW. Any metal from the precursor by itself grows at this compound face's rates, though it would soon cover the face, so such growth may be false. At 550 to 600 °C in optB88-vdW the deposit rises in step with the precursor's dose, though the precursor alone deposits almost nothing. That run has only the shared steps, and may crowd the precursor's own O, N or Si differently, so either result may be false. As the precursor lands, a ligand already lets go of much of its hold on the metal, so its binding includes that, and its first barriers aren't those of the whole molecule. Whether a search finds such a form is partly chance, and can make similar precursors' binding differ by over 2 eV. The precursor's carbon has no sink in the model's main runs, so any that stays shuts the face, and limits the growth by assumption. A lack of deposition by the precursor alone, or a window's upper end, is therefore no sign that it's stable. In the other limit, if its carbon can also become graphite with no barrier, which may be too easy, the precursor alone first goes on depositing at 375 °C in rev-vdW-DF2. Only bare C atoms and chains become graphite, so any other fragments can jam the face, and delay that by over 100 K.", "rev-vdW-DF2": 323.0, "r²SCAN+rVV10": 323.0, "optB88-vdW": 323.0}, {"member": "Ni(iPr-dad)2", "note": "None up to 923 K in RPBE. Perhaps lower in rev-vdW-DF2, r²SCAN+rVV10 and optB88-vdW. Any metal from the precursor by itself grows at this compound face's rates, though it would soon cover the face, so such growth may be false. The precursor's carbon has no sink in the model's main runs, so any that stays shuts the face, and limits the growth by assumption. A lack of deposition by the precursor alone, or a window's upper end, is therefore no sign that it's stable. In the other limit, if its carbon can also become graphite with no barrier, which may be too easy, the precursor alone first goes on depositing at 375 °C in rev-vdW-DF2. Only bare C atoms and chains become graphite, so any other fragments can jam the face, and delay that by over 100 K.", "rev-vdW-DF2": 323.0, "r²SCAN+rVV10": 323.0, "optB88-vdW": 323.0}, {"member": "Ni(tmeda)Cl2", "note": "None up to 923 K in rev-vdW-DF2, r²SCAN+rVV10, optB88-vdW and RPBE. Any metal from the precursor by itself grows at this compound face's rates, though it would soon cover the face, so such growth may be false. The precursor's carbon has no sink in the model's main runs, so any that stays shuts the face, and limits the growth by assumption. A lack of deposition by the precursor alone, or a window's upper end, is therefore no sign that it's stable. In the other limit, if its carbon can also become graphite with no barrier, which may be too easy, the precursor alone first goes on depositing at 650 °C in rev-vdW-DF2. Only bare C atoms and chains become graphite, so any other fragments can jam the face, and delay that by over 100 K. Each functional takes free Ni(tmeda)Cl2 at its own lowest spin, with 0 unpaired electrons in rev-vdW-DF2, but 2 in r²SCAN+rVV10 and 2 in RPBE. On the face they all began from rev-vdW-DF2's spin, so one that favours another may bind it too weakly, by up to several tenths of an eV."}, {"member": "NiCp(NO)", "note": "With shared crowding, 548 K. The precursor's carbon has no sink in the model's main runs, so any that stays shuts the face, and limits the growth by assumption. A lack of deposition by the precursor alone, or a window's upper end, is therefore no sign that it's stable. In the other limit, if its carbon can also become graphite with no barrier, which may be too easy, the precursor alone still stops up to 650 °C in rev-vdW-DF2. Other residues, or fragments that don't reach bare C, can still shut the face, so that is no sign of stability either. Near or below the simulated amounts of N* and O*, DFT's layers rebuild the face or react, so their saturation is unsure, and a real face may go on reacting.", "rev-vdW-DF2": 373.0, "r²SCAN+rVV10": 373.0, "optB88-vdW": 373.0, "RPBE": 448.0}, {"member": "NiCp2", "note": "None up to 923 K in RPBE. Perhaps lower in rev-vdW-DF2, r²SCAN+rVV10 and optB88-vdW. The precursor's carbon has no sink in the model's main runs, so any that stays shuts the face, and limits the growth by assumption. A lack of deposition by the precursor alone, or a window's upper end, is therefore no sign that it's stable. In the other limit, if its carbon can also become graphite with no barrier, which may be too easy, the precursor alone first goes on depositing at 525 °C in rev-vdW-DF2. Only bare C atoms and chains become graphite, so any other fragments can jam the face, and delay that by over 100 K.", "rev-vdW-DF2": 323.0, "r²SCAN+rVV10": 323.0, "optB88-vdW": 323.0}]}, {"quantity": "the lowest temperature at which the precursor by itself goes on depositing if its carbon can also become graphite with no barrier, in K", "methods_and_checks": ["Our own mean-field simulations of thermal ALD on one face of the film, every 25 °C from 50 to 650 °C, with rate constants from plane-wave DFT: rev-vdW-DF2's structures and vibrations, and each functional's single points. Doses are 10 Pa of the precursor for 2 s and 100 Pa of each co-reactant for 10 s. optB88-vdW is close kin to rev-vdW-DF2, and RPBE has no dispersion, which can give a molecule a false barrier to landing. The model has only the film's own surface and buries free carbon only where a quantity says so, so it can miss the decomposition that ends a real window. It assumes that by-products never return, so that an uphill cycle can run, that a dose of Si or B limits itself, and that just one layer of a compound film can react in a cycle, and mixes freely. It also assumes that H and a co-reactant's own species don't crowd the precursor's, though in DFT's layers they do. Many windows rest on that, so a note gives rev-vdW-DF2's value with shared crowding where it differs. Each cycle has its own list of steps, whose choice can change a carbon-bearing precursor's growth hundreds of times, and decide whether there is any. A full layer can jam, since a step's products need their whole size in it, which can give a false lack of growth. Growth can be very sensitive to those sizes: making one residue 7% smaller cut one cycle's a hundredfold, and giving fragments that differ only in H their own sizes, in place of one, moved some onsets by over 200 K, in several functionals alike. Growth counts as the film's where it's near its composition, the precursor doesn't go on depositing with its residues, and no one foreign solid stays favoured, with over one atom a nm² of its foreign elements on the face, through all the doses (in unlimited growth, the precursor's) of the last cycle, or of most of the last ones where they swing. One usually is after some dose, so a real film may be impure. Growth doesn't count as self-limited where a longer dose of the precursor, or of a co-reactant with Al or Zn, was found to raise the deposit steeply, to several layers. All four functionals put every checked deposition from a halide, a carbonyl or RuO4 too far uphill, by about half of its enthalpy's mean size, so a lack of growth, or etching, may be false even where they agree. This model missed our pass mark against published processes (70% of each outcome right, and temperatures within 50 K, better than guessing their median and 75% in order). So did an earlier version, whose cases guided its changes. It ran at its own doses, on flat faces, and is fitted to no case, but wasn't built blind to any. Growth counted, self-limited or not, at any temperature that the paper tried, unless one foreign solid stayed favoured. The figures are rev-vdW-DF2's. Its new cases are too few for a pass. Of 6 processes that grew the metal, it grew it in 3, but all of those are just old cases with one more dose. In 6 that grew an oxide or a nitride, it grew no metal, but nothing else either. For 7 precursors, its temperatures of decomposition were a mean 219 K from the published ones (42% of the absolute temperature; +162 K with its sign), or 120 K (23%; +40 K) if their carbon can become graphite, against 85 K for guessing their median. Many of the published ones are only upper bounds, and one is disputed. On the old cases, which are no test of the changes, it grew the metal in 19 of the 24 that did (RPBE in 4, and rev-vdW-DF2 in 2 if every adsorbate crowds every other), and wrongly in 3 of the 11 that didn't. It was off by 78 K (16%; +58 K) in 18 lowest reported temperatures of growth, against 47 K for guessing, and by 267 K (50%; +255 K) in 8 of decomposition, or 126 K (24%; +37 K) with graphite, against 86 K. Temperatures outside 50 to 650 °C count as those ends, and without graphite 9 of the 15 precursors didn't decompose below 650 °C. Most of the processes that grew the metal burn the ligands of Ru, Rh or Ir, and none confirms the model's growth from a chloride, or of a silicide or an aluminide. The model also missed our pass mark on published processes for Co, Cu, Ni, Pt, W and four nitrides, with no silicide or aluminide among them. They were listed beforehand, but the model was then changed after runs on closely related cycles, and a few weren't calculated. In rev-vdW-DF2 it grew the metal in 13 of 15 that did (7 if every adsorbate crowds every other, and 4 in RPBE), though two of those were only a Cu precursor's own decomposition. The count stayed at 13 until more of nitrogen's steps were added, which made it 14, but that came after these results had been seen, so the gain is no test. It grew the metal in just 2 of 12 more that had been set aside as poorer tests. It grew a conducting nitride in 2 of 10 that did, and only from 450 °C. Of 28 that gave an oxide, another nitride or nothing, it wrongly grew the conductor in 11 (4 with that crowding), and nothing in 14. With O₂ or O₃ as the only co-reactant, all 12 processes of Co, Cu, Ni and W really gave oxides, but it gave the metal in 7. It was off by a mean 122 K (23% of the absolute temperature; +89 K with its sign) in 11 lowest reported temperatures of growth, most of all on the nitrides, against 79 K for guessing their median. In 11 temperatures of decomposition, many only bounds and none on Cu or Ni, it was off by 264 K (51%; +264 K), or 135 K (26%; +84 K) with graphite, against 66 K. Those figures count as 650 °C the 2 that didn't grow below that, and the 7 that didn't decompose (1 with graphite)."], "members": [{"member": "Ni(CH2CHCH2)2", "note": "With shared crowding, 673 K. Any metal from the precursor by itself grows at this compound face's rates, though it would soon cover the face, so such growth may be false. The precursor's carbon has no sink in the model's main runs, so any that stays shuts the face, and limits the growth by assumption. A lack of deposition by the precursor alone, or a window's upper end, is therefore no sign that it's stable. In the other limit, if its carbon can also become graphite with no barrier, which may be too easy, the precursor alone first goes on depositing at 325 °C in rev-vdW-DF2. Only bare C atoms and chains become graphite, so any other fragments can jam the face, and delay that by over 100 K.", "RPBE": 623.0}, {"member": "Ni(CH2CHCH2)Cp", "note": "No temperature can be given in rev-vdW-DF2, r²SCAN+rVV10 and optB88-vdW. With shared crowding, 923 K. The precursor's carbon has no sink in the model's main runs, so any that stays shuts the face, and limits the growth by assumption. A lack of deposition by the precursor alone, or a window's upper end, is therefore no sign that it's stable. In the other limit, if its carbon can also become graphite with no barrier, which may be too easy, the precursor alone still stops up to 650 °C in rev-vdW-DF2. Other residues, or fragments that don't reach bare C, can still shut the face, so that is no sign of stability either.", "RPBE": 923.0}, {"member": "Ni(CO)4", "note": "No temperature can be given in RPBE. Any metal from the precursor by itself grows at this compound face's rates, though it would soon cover the face, so such growth may be false. The precursor's carbon has no sink in the model's main runs, so any that stays shuts the face, and limits the growth by assumption. A lack of deposition by the precursor alone, or a window's upper end, is therefore no sign that it's stable. In the other limit, if its carbon can also become graphite with no barrier, which may be too easy, the precursor alone first goes on depositing at 250 °C in rev-vdW-DF2. Only bare C atoms and chains become graphite, so any other fragments can jam the face, and delay that by over 100 K.", "rev-vdW-DF2": 523.0, "r²SCAN+rVV10": 548.0, "optB88-vdW": 548.0}, {"member": "Ni(EtCp)2", "note": "No temperature can be given in RPBE. With shared crowding, none. Any metal from the precursor by itself grows at this compound face's rates, though it would soon cover the face, so such growth may be false. The precursor's carbon has no sink in the model's main runs, so any that stays shuts the face, and limits the growth by assumption. A lack of deposition by the precursor alone, or a window's upper end, is therefore no sign that it's stable. In the other limit, if its carbon can also become graphite with no barrier, which may be too easy, the precursor alone first goes on depositing at 325 °C in rev-vdW-DF2. Only bare C atoms and chains become graphite, so any other fragments can jam the face, and delay that by over 100 K.", "r²SCAN+rVV10": 698.0, "optB88-vdW": 573.0}, {"member": "Ni(Me-amd)2", "note": "With shared crowding, 448 K. Any metal from the precursor by itself grows at this compound face's rates, though it would soon cover the face, so such growth may be false. As the precursor lands, a ligand already lets go of much of its hold on the metal, so its binding includes that, and its first barriers aren't those of the whole molecule. Whether a search finds such a form is partly chance, and can make similar precursors' binding differ by over 2 eV. The precursor's carbon has no sink in the model's main runs, so any that stays shuts the face, and limits the growth by assumption. A lack of deposition by the precursor alone, or a window's upper end, is therefore no sign that it's stable. In the other limit, if its carbon can also become graphite with no barrier, which may be too easy, the precursor alone first goes on depositing at 150 °C in rev-vdW-DF2. Only bare C atoms and chains become graphite, so any other fragments can jam the face, and delay that by over 100 K. Near or below the simulated amounts of N*, DFT's layers rebuild the face or react, so their saturation is unsure, and a real face may go on reacting.", "rev-vdW-DF2": 423.0, "r²SCAN+rVV10": 423.0, "optB88-vdW": 448.0, "RPBE": 523.0}, {"member": "Ni(acac)2", "note": "No temperature can be given in rev-vdW-DF2, r²SCAN+rVV10, optB88-vdW and RPBE. Any metal from the precursor by itself grows at this compound face's rates, though it would soon cover the face, so such growth may be false. The precursor's carbon has no sink in the model's main runs, so any that stays shuts the face, and limits the growth by assumption. A lack of deposition by the precursor alone, or a window's upper end, is therefore no sign that it's stable. In the other limit, if its carbon can also become graphite with no barrier, which may be too easy, the precursor alone still stops up to 650 °C in rev-vdW-DF2. Other residues, or fragments that don't reach bare C, can still shut the face, so that is no sign of stability either. Near or below the simulated amounts of O*, DFT's layers rebuild the face or react, so their saturation is unsure, and a real face may go on reacting."}, {"member": "Ni(dmap)2", "note": "No temperature can be given in rev-vdW-DF2, r²SCAN+rVV10, optB88-vdW and RPBE. As the precursor lands, a ligand already lets go of much of its hold on the metal, so its binding includes that, and its first barriers aren't those of the whole molecule. Whether a search finds such a form is partly chance, and can make similar precursors' binding differ by over 2 eV. The precursor's carbon has no sink in the model's main runs, so any that stays shuts the face, and limits the growth by assumption. A lack of deposition by the precursor alone, or a window's upper end, is therefore no sign that it's stable. In the other limit, if its carbon can also become graphite with no barrier, which may be too easy, the precursor alone still stops up to 650 °C in rev-vdW-DF2. Other residues, or fragments that don't reach bare C, can still shut the face, so that is no sign of stability either. Near or below the simulated amounts of O*, DFT's layers rebuild the face or react, so their saturation is unsure, and a real face may go on reacting."}, {"member": "Ni(iPr-amd)2", "note": "No temperature can be given in RPBE. Any metal from the precursor by itself grows at this compound face's rates, though it would soon cover the face, so such growth may be false. At 550 to 600 °C in optB88-vdW the deposit rises in step with the precursor's dose, though the precursor alone deposits almost nothing. That run has only the shared steps, and may crowd the precursor's own O, N or Si differently, so either result may be false. As the precursor lands, a ligand already lets go of much of its hold on the metal, so its binding includes that, and its first barriers aren't those of the whole molecule. Whether a search finds such a form is partly chance, and can make similar precursors' binding differ by over 2 eV. The precursor's carbon has no sink in the model's main runs, so any that stays shuts the face, and limits the growth by assumption. A lack of deposition by the precursor alone, or a window's upper end, is therefore no sign that it's stable. In the other limit, if its carbon can also become graphite with no barrier, which may be too easy, the precursor alone first goes on depositing at 375 °C in rev-vdW-DF2. Only bare C atoms and chains become graphite, so any other fragments can jam the face, and delay that by over 100 K.", "rev-vdW-DF2": 648.0, "r²SCAN+rVV10": 698.0, "optB88-vdW": 673.0}, {"member": "Ni(iPr-dad)2", "note": "No temperature can be given in RPBE. With shared crowding, none. Any metal from the precursor by itself grows at this compound face's rates, though it would soon cover the face, so such growth may be false. The precursor's carbon has no sink in the model's main runs, so any that stays shuts the face, and limits the growth by assumption. A lack of deposition by the precursor alone, or a window's upper end, is therefore no sign that it's stable. In the other limit, if its carbon can also become graphite with no barrier, which may be too easy, the precursor alone first goes on depositing at 375 °C in rev-vdW-DF2. Only bare C atoms and chains become graphite, so any other fragments can jam the face, and delay that by over 100 K.", "rev-vdW-DF2": 648.0, "r²SCAN+rVV10": 698.0, "optB88-vdW": 673.0}, {"member": "Ni(tmeda)Cl2", "note": "No temperature can be given in r²SCAN+rVV10. With shared crowding, 898 K. Any metal from the precursor by itself grows at this compound face's rates, though it would soon cover the face, so such growth may be false. The precursor's carbon has no sink in the model's main runs, so any that stays shuts the face, and limits the growth by assumption. A lack of deposition by the precursor alone, or a window's upper end, is therefore no sign that it's stable. In the other limit, if its carbon can also become graphite with no barrier, which may be too easy, the precursor alone first goes on depositing at 650 °C in rev-vdW-DF2. Only bare C atoms and chains become graphite, so any other fragments can jam the face, and delay that by over 100 K. Each functional takes free Ni(tmeda)Cl2 at its own lowest spin, with 0 unpaired electrons in rev-vdW-DF2, but 2 in r²SCAN+rVV10 and 2 in RPBE. On the face they all began from rev-vdW-DF2's spin, so one that favours another may bind it too weakly, by up to several tenths of an eV.", "rev-vdW-DF2": 923.0, "optB88-vdW": 898.0, "RPBE": 848.0}, {"member": "NiCp(NO)", "note": "No temperature can be given in rev-vdW-DF2, r²SCAN+rVV10, optB88-vdW and RPBE. With shared crowding, 798 K. The precursor's carbon has no sink in the model's main runs, so any that stays shuts the face, and limits the growth by assumption. A lack of deposition by the precursor alone, or a window's upper end, is therefore no sign that it's stable. In the other limit, if its carbon can also become graphite with no barrier, which may be too easy, the precursor alone still stops up to 650 °C in rev-vdW-DF2. Other residues, or fragments that don't reach bare C, can still shut the face, so that is no sign of stability either. Near or below the simulated amounts of N* and O*, DFT's layers rebuild the face or react, so their saturation is unsure, and a real face may go on reacting."}, {"member": "NiCp2", "note": "No temperature can be given in RPBE. With shared crowding, 823 K. The precursor's carbon has no sink in the model's main runs, so any that stays shuts the face, and limits the growth by assumption. A lack of deposition by the precursor alone, or a window's upper end, is therefore no sign that it's stable. In the other limit, if its carbon can also become graphite with no barrier, which may be too easy, the precursor alone first goes on depositing at 525 °C in rev-vdW-DF2. Only bare C atoms and chains become graphite, so any other fragments can jam the face, and delay that by over 100 K.", "rev-vdW-DF2": 798.0, "r²SCAN+rVV10": 773.0, "optB88-vdW": 773.0}]}, {"quantity": "the width of the film's window of self-limited growth up to 400 °C, in K (25 for each temperature in it)", "methods_and_checks": ["Our own mean-field simulations of thermal ALD on one face of the film, every 25 °C from 50 to 650 °C, with rate constants from plane-wave DFT: rev-vdW-DF2's structures and vibrations, and each functional's single points. Doses are 10 Pa of the precursor for 2 s and 100 Pa of each co-reactant for 10 s. optB88-vdW is close kin to rev-vdW-DF2, and RPBE has no dispersion, which can give a molecule a false barrier to landing. The model has only the film's own surface and buries free carbon only where a quantity says so, so it can miss the decomposition that ends a real window. It assumes that by-products never return, so that an uphill cycle can run, that a dose of Si or B limits itself, and that just one layer of a compound film can react in a cycle, and mixes freely. It also assumes that H and a co-reactant's own species don't crowd the precursor's, though in DFT's layers they do. Many windows rest on that, so a note gives rev-vdW-DF2's value with shared crowding where it differs. Each cycle has its own list of steps, whose choice can change a carbon-bearing precursor's growth hundreds of times, and decide whether there is any. A full layer can jam, since a step's products need their whole size in it, which can give a false lack of growth. Growth can be very sensitive to those sizes: making one residue 7% smaller cut one cycle's a hundredfold, and giving fragments that differ only in H their own sizes, in place of one, moved some onsets by over 200 K, in several functionals alike. Growth counts as the film's where it's near its composition, the precursor doesn't go on depositing with its residues, and no one foreign solid stays favoured, with over one atom a nm² of its foreign elements on the face, through all the doses (in unlimited growth, the precursor's) of the last cycle, or of most of the last ones where they swing. One usually is after some dose, so a real film may be impure. Growth doesn't count as self-limited where a longer dose of the precursor, or of a co-reactant with Al or Zn, was found to raise the deposit steeply, to several layers. All four functionals put every checked deposition from a halide, a carbonyl or RuO4 too far uphill, by about half of its enthalpy's mean size, so a lack of growth, or etching, may be false even where they agree. This model missed our pass mark against published processes (70% of each outcome right, and temperatures within 50 K, better than guessing their median and 75% in order). So did an earlier version, whose cases guided its changes. It ran at its own doses, on flat faces, and is fitted to no case, but wasn't built blind to any. Growth counted, self-limited or not, at any temperature that the paper tried, unless one foreign solid stayed favoured. The figures are rev-vdW-DF2's. Its new cases are too few for a pass. Of 6 processes that grew the metal, it grew it in 3, but all of those are just old cases with one more dose. In 6 that grew an oxide or a nitride, it grew no metal, but nothing else either. For 7 precursors, its temperatures of decomposition were a mean 219 K from the published ones (42% of the absolute temperature; +162 K with its sign), or 120 K (23%; +40 K) if their carbon can become graphite, against 85 K for guessing their median. Many of the published ones are only upper bounds, and one is disputed. On the old cases, which are no test of the changes, it grew the metal in 19 of the 24 that did (RPBE in 4, and rev-vdW-DF2 in 2 if every adsorbate crowds every other), and wrongly in 3 of the 11 that didn't. It was off by 78 K (16%; +58 K) in 18 lowest reported temperatures of growth, against 47 K for guessing, and by 267 K (50%; +255 K) in 8 of decomposition, or 126 K (24%; +37 K) with graphite, against 86 K. Temperatures outside 50 to 650 °C count as those ends, and without graphite 9 of the 15 precursors didn't decompose below 650 °C. Most of the processes that grew the metal burn the ligands of Ru, Rh or Ir, and none confirms the model's growth from a chloride, or of a silicide or an aluminide. The model also missed our pass mark on published processes for Co, Cu, Ni, Pt, W and four nitrides, with no silicide or aluminide among them. They were listed beforehand, but the model was then changed after runs on closely related cycles, and a few weren't calculated. In rev-vdW-DF2 it grew the metal in 13 of 15 that did (7 if every adsorbate crowds every other, and 4 in RPBE), though two of those were only a Cu precursor's own decomposition. The count stayed at 13 until more of nitrogen's steps were added, which made it 14, but that came after these results had been seen, so the gain is no test. It grew the metal in just 2 of 12 more that had been set aside as poorer tests. It grew a conducting nitride in 2 of 10 that did, and only from 450 °C. Of 28 that gave an oxide, another nitride or nothing, it wrongly grew the conductor in 11 (4 with that crowding), and nothing in 14. With O₂ or O₃ as the only co-reactant, all 12 processes of Co, Cu, Ni and W really gave oxides, but it gave the metal in 7. It was off by a mean 122 K (23% of the absolute temperature; +89 K with its sign) in 11 lowest reported temperatures of growth, most of all on the nitrides, against 79 K for guessing their median. In 11 temperatures of decomposition, many only bounds and none on Cu or Ni, it was off by 264 K (51%; +264 K), or 135 K (26%; +84 K) with graphite, against 66 K. Those figures count as 650 °C the 2 that didn't grow below that, and the 7 that didn't decompose (1 with graphite)."], "members": [{"member": "Ni(CH2CHCH2)2", "note": "Any metal from the precursor by itself grows at this compound face's rates, though it would soon cover the face, so such growth may be false. The precursor's carbon has no sink in the model's main runs, so any that stays shuts the face, and limits the growth by assumption. A lack of deposition by the precursor alone, or a window's upper end, is therefore no sign that it's stable. In the other limit, if its carbon can also become graphite with no barrier, which may be too easy, the precursor alone first goes on depositing at 325 °C in rev-vdW-DF2. Only bare C atoms and chains become graphite, so any other fragments can jam the face, and delay that by over 100 K. Growth counts as self-limited at 350 to 375 °C in rev-vdW-DF2; 350 °C in r²SCAN+rVV10, but may not be saturated, since at up to 100 K less the deposit rises steeply with a longer dose. In rev-vdW-DF2 at 375 to 400 °C a dose converts or removes nearly all of the main solid in the one layer within reach, so with a deeper reach it might go on.", "rev-vdW-DF2": 0.0, "r²SCAN+rVV10": 0.0, "optB88-vdW": 0.0, "RPBE": 0.0}, {"member": "Ni(CH2CHCH2)Cp", "note": "The precursor's carbon has no sink in the model's main runs, so any that stays shuts the face, and limits the growth by assumption. A lack of deposition by the precursor alone, or a window's upper end, is therefore no sign that it's stable. In the other limit, if its carbon can also become graphite with no barrier, which may be too easy, the precursor alone still stops up to 650 °C in rev-vdW-DF2. Other residues, or fragments that don't reach bare C, can still shut the face, so that is no sign of stability either.", "rev-vdW-DF2": 0.0, "r²SCAN+rVV10": 0.0, "optB88-vdW": 0.0, "RPBE": 0.0}, {"member": "Ni(CO)4", "note": "Any metal from the precursor by itself grows at this compound face's rates, though it would soon cover the face, so such growth may be false. The precursor's carbon has no sink in the model's main runs, so any that stays shuts the face, and limits the growth by assumption. A lack of deposition by the precursor alone, or a window's upper end, is therefore no sign that it's stable. In the other limit, if its carbon can also become graphite with no barrier, which may be too easy, the precursor alone first goes on depositing at 250 °C in rev-vdW-DF2. Only bare C atoms and chains become graphite, so any other fragments can jam the face, and delay that by over 100 K. Growth counts as self-limited at 250 °C in rev-vdW-DF2, but may not be saturated, since at up to 100 K less the deposit rises steeply with a longer dose. In rev-vdW-DF2 at 275 to 400 °C a dose converts or removes nearly all of the main solid in the one layer within reach, so with a deeper reach it might go on.", "rev-vdW-DF2": 0.0, "r²SCAN+rVV10": 0.0, "optB88-vdW": 0.0, "RPBE": 0.0}, {"member": "Ni(EtCp)2", "note": "Any metal from the precursor by itself grows at this compound face's rates, though it would soon cover the face, so such growth may be false. The precursor's carbon has no sink in the model's main runs, so any that stays shuts the face, and limits the growth by assumption. A lack of deposition by the precursor alone, or a window's upper end, is therefore no sign that it's stable. In the other limit, if its carbon can also become graphite with no barrier, which may be too easy, the precursor alone first goes on depositing at 325 °C in rev-vdW-DF2. Only bare C atoms and chains become graphite, so any other fragments can jam the face, and delay that by over 100 K. Growth counts as self-limited at 200 to 275 °C in rev-vdW-DF2, but may not be saturated, since at up to 100 K less the deposit rises steeply with a longer dose.", "rev-vdW-DF2": 0.0, "r²SCAN+rVV10": 0.0, "optB88-vdW": 0.0, "RPBE": 0.0}, {"member": "Ni(Me-amd)2", "note": "Any metal from the precursor by itself grows at this compound face's rates, though it would soon cover the face, so such growth may be false. As the precursor lands, a ligand already lets go of much of its hold on the metal, so its binding includes that, and its first barriers aren't those of the whole molecule. Whether a search finds such a form is partly chance, and can make similar precursors' binding differ by over 2 eV. The precursor's carbon has no sink in the model's main runs, so any that stays shuts the face, and limits the growth by assumption. A lack of deposition by the precursor alone, or a window's upper end, is therefore no sign that it's stable. In the other limit, if its carbon can also become graphite with no barrier, which may be too easy, the precursor alone first goes on depositing at 150 °C in rev-vdW-DF2. Only bare C atoms and chains become graphite, so any other fragments can jam the face, and delay that by over 100 K. In rev-vdW-DF2 at 350 to 400 °C a dose converts or removes nearly all of the main solid in the one layer within reach, so with a deeper reach it might go on. Near or below the simulated amounts of N*, DFT's layers rebuild the face or react, so their saturation is unsure, and a real face may go on reacting.", "rev-vdW-DF2": 0.0, "r²SCAN+rVV10": 0.0, "optB88-vdW": 0.0, "RPBE": 0.0}, {"member": "Ni(PF3)4", "rev-vdW-DF2": 0.0, "r²SCAN+rVV10": 0.0, "optB88-vdW": 0.0, "RPBE": 0.0}, {"member": "Ni(acac)2", "note": "Any metal from the precursor by itself grows at this compound face's rates, though it would soon cover the face, so such growth may be false. The precursor's carbon has no sink in the model's main runs, so any that stays shuts the face, and limits the growth by assumption. A lack of deposition by the precursor alone, or a window's upper end, is therefore no sign that it's stable. In the other limit, if its carbon can also become graphite with no barrier, which may be too easy, the precursor alone still stops up to 650 °C in rev-vdW-DF2. Other residues, or fragments that don't reach bare C, can still shut the face, so that is no sign of stability either. Near or below the simulated amounts of O*, DFT's layers rebuild the face or react, so their saturation is unsure, and a real face may go on reacting.", "rev-vdW-DF2": 0.0, "r²SCAN+rVV10": 0.0, "optB88-vdW": 0.0, "RPBE": 0.0}, {"member": "Ni(dmap)2", "note": "As the precursor lands, a ligand already lets go of much of its hold on the metal, so its binding includes that, and its first barriers aren't those of the whole molecule. Whether a search finds such a form is partly chance, and can make similar precursors' binding differ by over 2 eV. The precursor's carbon has no sink in the model's main runs, so any that stays shuts the face, and limits the growth by assumption. A lack of deposition by the precursor alone, or a window's upper end, is therefore no sign that it's stable. In the other limit, if its carbon can also become graphite with no barrier, which may be too easy, the precursor alone still stops up to 650 °C in rev-vdW-DF2. Other residues, or fragments that don't reach bare C, can still shut the face, so that is no sign of stability either. Near or below the simulated amounts of O*, DFT's layers rebuild the face or react, so their saturation is unsure, and a real face may go on reacting.", "rev-vdW-DF2": 0.0, "r²SCAN+rVV10": 0.0, "optB88-vdW": 0.0, "RPBE": 0.0}, {"member": "Ni(iPr-amd)2", "note": "Any metal from the precursor by itself grows at this compound face's rates, though it would soon cover the face, so such growth may be false. At 550 to 600 °C in optB88-vdW the deposit rises in step with the precursor's dose, though the precursor alone deposits almost nothing. That run has only the shared steps, and may crowd the precursor's own O, N or Si differently, so either result may be false. As the precursor lands, a ligand already lets go of much of its hold on the metal, so its binding includes that, and its first barriers aren't those of the whole molecule. Whether a search finds such a form is partly chance, and can make similar precursors' binding differ by over 2 eV. The precursor's carbon has no sink in the model's main runs, so any that stays shuts the face, and limits the growth by assumption. A lack of deposition by the precursor alone, or a window's upper end, is therefore no sign that it's stable. In the other limit, if its carbon can also become graphite with no barrier, which may be too easy, the precursor alone first goes on depositing at 375 °C in rev-vdW-DF2. Only bare C atoms and chains become graphite, so any other fragments can jam the face, and delay that by over 100 K. Growth counts as self-limited at 525 °C in optB88-vdW, though it's unlimited at a lower temperature. Only thresholds tell the two apart, so it may still rise in step with the dose.", "rev-vdW-DF2": 0.0, "r²SCAN+rVV10": 0.0, "optB88-vdW": 0.0, "RPBE": 0.0}, {"member": "Ni(iPr-dad)2", "note": "Any metal from the precursor by itself grows at this compound face's rates, though it would soon cover the face, so such growth may be false. The precursor's carbon has no sink in the model's main runs, so any that stays shuts the face, and limits the growth by assumption. A lack of deposition by the precursor alone, or a window's upper end, is therefore no sign that it's stable. In the other limit, if its carbon can also become graphite with no barrier, which may be too easy, the precursor alone first goes on depositing at 375 °C in rev-vdW-DF2. Only bare C atoms and chains become graphite, so any other fragments can jam the face, and delay that by over 100 K. Growth counts as self-limited at 625 to 650 °C in rev-vdW-DF2, though it's unlimited at a lower temperature. Only thresholds tell the two apart, so it may still rise in step with the dose.", "rev-vdW-DF2": 0.0, "r²SCAN+rVV10": 0.0, "optB88-vdW": 0.0, "RPBE": 0.0}, {"member": "Ni(tmeda)Cl2", "note": "With shared crowding, 0 K. At 125 °C in rev-vdW-DF2; 525 to 550 and 650 °C in RPBE the deposit's ratio of Si to Ni is over an eighth off 1, so some or all of it is another silicide or the metal, though it counts as NiSi. Any metal from the precursor by itself grows at this compound face's rates, though it would soon cover the face, so such growth may be false. The precursor's carbon has no sink in the model's main runs, so any that stays shuts the face, and limits the growth by assumption. A lack of deposition by the precursor alone, or a window's upper end, is therefore no sign that it's stable. In the other limit, if its carbon can also become graphite with no barrier, which may be too easy, the precursor alone first goes on depositing at 650 °C in rev-vdW-DF2. Only bare C atoms and chains become graphite, so any other fragments can jam the face, and delay that by over 100 K. Each functional takes free Ni(tmeda)Cl2 at its own lowest spin, with 0 unpaired electrons in rev-vdW-DF2, but 2 in r²SCAN+rVV10 and 2 in RPBE. On the face they all began from rev-vdW-DF2's spin, so one that favours another may bind it too weakly, by up to several tenths of an eV. In rev-vdW-DF2 at 175 to 400 °C a dose converts or removes nearly all of the main solid in the one layer within reach, so with a deeper reach it might go on.", "rev-vdW-DF2": 50.0, "RPBE": 0.0}, {"member": "NiCl2", "note": "With shared crowding, 0 K. At 175 °C rev-vdW-DF2 favours solid NiCl2 after NiCl2, by 0.10 eV an atom. The model keeps such atoms on top, for another dose to remove, so a real film may be less pure, or that solid. At 175 °C in rev-vdW-DF2; 575 °C in RPBE the deposit's ratio of Si to Ni is over an eighth off 1, so some or all of it is another silicide or the metal, though it counts as NiSi. For this halide the functionals may err downhill. rev-vdW-DF2's enthalpy of NiCl2(g) → Ni(s) + Cl2(g) at 25 °C is 0.29 eV, 63% under CCSD(T)'s 0.78 (which uses the metal's measured sublimation), and optB88-vdW's is near it. So their growth, above all by the precursor alone, may be false or begin too cold. Any metal from the precursor by itself grows at this compound face's rates, though it would soon cover the face, so such growth may be false. In rev-vdW-DF2 NiCl2's dose is over 10,000 times its vapour pressure at 50 to 275 °C, so it would probably just condense there. The model doesn't let it, so any growth there may be false. Whether the film grows up to 400 °C in rev-vdW-DF2 is reversed if a metal atom can join or leave the film with one halogen, as at a kink. In rev-vdW-DF2 at 175 to 400 °C a dose converts or removes nearly all of the main solid in the one layer within reach, so with a deeper reach it might go on.", "optB88-vdW": 0.0, "RPBE": 0.0}, {"member": "NiCp(NO)", "note": "The precursor's carbon has no sink in the model's main runs, so any that stays shuts the face, and limits the growth by assumption. A lack of deposition by the precursor alone, or a window's upper end, is therefore no sign that it's stable. In the other limit, if its carbon can also become graphite with no barrier, which may be too easy, the precursor alone still stops up to 650 °C in rev-vdW-DF2. Other residues, or fragments that don't reach bare C, can still shut the face, so that is no sign of stability either. Near or below the simulated amounts of N* and O*, DFT's layers rebuild the face or react, so their saturation is unsure, and a real face may go on reacting.", "rev-vdW-DF2": 0.0, "r²SCAN+rVV10": 0.0, "optB88-vdW": 0.0, "RPBE": 0.0}, {"member": "NiCp2", "note": "The precursor's carbon has no sink in the model's main runs, so any that stays shuts the face, and limits the growth by assumption. A lack of deposition by the precursor alone, or a window's upper end, is therefore no sign that it's stable. In the other limit, if its carbon can also become graphite with no barrier, which may be too easy, the precursor alone first goes on depositing at 525 °C in rev-vdW-DF2. Only bare C atoms and chains become graphite, so any other fragments can jam the face, and delay that by over 100 K.", "rev-vdW-DF2": 0.0, "r²SCAN+rVV10": 0.0, "optB88-vdW": 0.0, "RPBE": 0.0}]}]}